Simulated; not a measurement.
{"material": "P6₃/mmc WSe₂(0001) on P312 SrGeTeO₆(0001)", "family": "junctions of semiconductors and insulators", "design": {"substrate": "SrGeTeO6", "film": "WSe2", "fit": 1}, "method": "One abrupt interface between two stoichiometric slabs in vacuum, at 0 K, with the film strained to the substrate. Indices are on the axes of each space group's standard setting. Each crystal was relaxed beforehand in r²SCAN+rVV10 in VASP. The learned potential PET-MAD ranked its faces and endings, and with D3 chose the arrangement, and but for magnetic metals and some other magnets set the film's thinning and inner displacements and each slab's far face, which DFT holds as they are. r²SCAN+rVV10 in our DFT code (PAW, 480 eV, dipole correction) relaxed up to 6 Å on each side of the interface, and the same atoms of each slab alone, for up to three pairs of endings. The values are those of the pair with the highest work of separation less the cost of its two cuts, which is the potential's less what the bare slabs gain in DFT. Band edges are those of the unstrained bulk crystals in HSE06, plus any spin–orbit shift from r²SCAN in VASP, lined up by the atoms' potentials in each slab's middle, and followed to the interface along any field there.", "check_against_measurements": {"summary": "The valence offsets were compared with published measurements on 103 pairs, whatever face was measured, and the conduction offsets on 40, many of them derived from measured gaps. They were 0.91 and 0.93 eV off (root mean square). Half of the valence offsets were within 0.38 eV, but 19 missed by over 1 eV, and the worst by 3.9 eV. Sorted afterwards, those with a face that is said to be made neutral by a partly filled plane, or with a warning of a field, did no better than predicting no change, and those with a gap of over 6 eV were about 1.2 eV off. The work and the dipole are unchecked. About a fifth of the library was added after this comparison: most of its magnets, ordered alloys and semimetals, every crystal of over 24 atoms, and those with Pr, Nd or a noble gas.", "properties": {"valence offset": {"bar": "missed, with a mean error in a change of 0.92 eV, against a bar of 0.35 and 1.76 for predicting no change", "least_change_taken_as_resolved": "0.95 eV"}, "conduction offset": {"bar": "missed, with a mean error in a change of 0.70 eV, against a bar of 0.35 and 1.42 for predicting no change", "least_change_taken_as_resolved": "0.95 eV"}}}, "warnings": ["Nothing tests how far the two crystals would react in time, or whether this interface could be grown. Other faces, endings or oxygen contents can give very different values."], "caution": "Some of these results are doubtful; see the notes after them.", "substrate": {"formula": "SrGeTeO6", "space_group": "P312", "lattice_lengths_A": [5.067, 5.067, 5.397], "face": "(0001)", "cells_in_the_ending": 2, "outer_planes_before_relaxing": "Sr, O₆ at 1.6 Å, Ge₂Te₂ at 2.7 Å", "on_the_relaxed_bare_face": "each element's outermost atom lies at a depth of 0.0 Å for Sr, 1.1 Å for O, 2.2 Å for Te and 2.2 Å for Ge", "hse06_gap_eV": 5.25, "r2scan_rvv10_gap_without_spin_orbit_coupling_eV": 4.07, "spin_orbit_coupling_included": true, "bare_ionisation_energy_eV": 5.62, "bare_electron_affinity_eV": 0.37}, "film": {"formula": "WSe2", "space_group": "P6_3/mmc", "lattice_lengths_A": [3.299, 3.299, 13.083], "face": "(0001)", "cells_in_the_ending": 1, "outer_planes_before_relaxing": "Se, W at 1.7 Å", "on_the_relaxed_bare_face": "each element's outermost atom lies at a depth of 0.0 Å for Se and 1.6 Å for W", "note": "The lattice lengths are the unstrained crystal's, and the bare levels the strained film's.", "hse06_gap_eV": 1.42, "r2scan_rvv10_gap_without_spin_orbit_coupling_eV": 1.12, "spin_orbit_coupling_included": true, "bare_ionisation_energy_eV": 5.23, "bare_electron_affinity_eV": 3.81}, "fit": "9 cells of WSe₂(0001) on 4 of SrGeTeO₆(0001), with [1-210] along [11-20], in 88.9 Å² and 252 atoms; the film is strained by +2.4% and +2.4% in the plane and −0.8% along its normal", "values": {"valence_offset_eV": 0.82, "conduction_offset_eV": -3.01, "work_of_separation_J_per_m2": 0.32, "shortest_distance_across_A": 3.13, "interface_dipole_eV": 0.43, "alignment": "straddling (type I), with the lower conduction edge in WSe₂ and the higher valence edge in WSe₂"}, "standard_errors": {}, "definitions": {"valence_offset_eV": "The film's valence edge less the substrate's.", "conduction_offset_eV": "The film's conduction edge less the substrate's.", "work_of_separation_J_per_m2": "The energy to part the interface into two relaxed slabs, with the film still strained.", "shortest_distance_across_A": "The shortest distance between an atom of the substrate and one of the film.", "interface_dipole_eV": "How far joining raises the film's levels against the substrate's, from where a common vacuum level puts them."}, "search": ["the learned potential PET-MAD, with D3's dispersion, relaxed 32 placings, and has a work of separation of 0.47 J/m² for this one", "SrGeTeO₆(0001) is made neutral by a partly filled outer plane, and ends, before relaxing and in 2 cells of its face, in Sr, O₆ at 1.6 Å, Ge₂Te₂ at 2.7 Å", "WSe₂ ends, before relaxing and in one cell of its face, in Se, W at 1.7 Å"], "other_endings": [], "bonding": "shortest distance across 3.13 Å (Se–Sr, the film's atom first); contacts within 1.17 times their covalent radii and 0.7 Å of both atoms' shortest: Se–Sr 6.7 per nm² at 3.13–3.47 Å", "structure": {"cell_A": [[-10.134, 0.0, 0.0], [5.067, -8.777, 0.0], [0.0, 0.0, 60.48]], "symbols": "Sr O O O O O O Ge Te Ge Te O O O O O O Sr Sr O O O O O O Ge Te Ge Te O O O O O O Sr Sr O O O O O O Ge Te Ge Te O O O O O O Sr Sr O O O O O O Ge Te Ge Te O O O O O O Sr Sr O O O O O O Ge Te Ge Te O O O O O O Sr Sr O O O O O O Ge Te Ge Te O O O O O O Sr Sr O O O O O O Ge Te Ge Te O O O O O O Sr Sr O O O O O O Ge Te Ge Te O O O O O O Sr Se W Se Se W Se Se W Se Se W Se Se W Se Se W Se Se W Se Se W Se Se W Se Se W Se Se W Se Se W Se Se W Se Se W Se Se W Se Se W Se Se W Se Se W Se Se W Se Se W Se Se W Se Se W Se Se W Se Se W Se Se W Se Se W Se Se W Se Se W Se Se W Se Se W Se Se W Se Se W Se Se W Se Se W Se Se W Se Se W Se", "substrate_atoms": 144, "positions_from_the_learned_potential_A": [[-7.54, -4.41, 7.02], [-1.53, -6.02, 8.23], [0.65, -4.41, 8.25], [-1.53, -2.66, 8.18], [-6.58, -6.14, 8.17], [-4.59, -4.42, 8.14], [-4.14, -7.07, 8.22], [-2.54, -1.5, 9.27], [-0.03, -2.95, 9.33], [-5.05, -5.81, 9.31], [-2.5, -7.29, 9.26], [-0.98, -1.65, 10.39], [-0.6, -4.44, 10.39], [-3.45, -2.76, 10.37], [-3.5, -6.03, 10.35], [-5.7, -4.38, 10.36], [-6.01, -7.08, 10.37], [-7.6, -4.38, 12.01], [-2.53, -4.4, 12.01], [-1.56, -6.05, 13.63], [0.6, -4.4, 13.63], [-1.58, -2.71, 13.63], [-6.63, -6.05, 13.63], [-4.46, -4.4, 13.63], [-4.11, -7.1, 13.63], [-2.53, -1.46, 14.7], [0.0, -2.93, 14.7], [-5.07, -5.85, 14.7], [-2.53, -7.31, 14.7], [-0.98, -1.66, 15.78], [-0.6, -4.4, 15.78], [-3.49, -2.71, 15.78], [-3.51, -6.05, 15.78], [-5.67, -4.4, 15.78], [-6.02, -7.1, 15.78], [2.53, -4.39, 17.4], [-2.53, -4.39, 17.4], [-1.56, -6.05, 19.03], [0.6, -4.4, 19.03], [-1.58, -2.71, 19.03], [-6.63, -6.05, 19.03], [-4.46, -4.4, 19.03], [-4.11, -7.1, 19.03], [-2.53, -1.46, 20.1], [0.0, -2.93, 20.1], [-5.07, -5.85, 20.1], [-2.53, -7.31, 20.1], [-0.98, -1.66, 21.18], [-0.6, -4.4, 21.18], [-3.49, -2.71, 21.18], [-3.51, -6.05, 21.18], [-5.67, -4.4, 21.18], [-6.02, -7.1, 21.18], [2.51, -4.37, 22.83], [-2.53, -4.39, 22.82], [-1.57, -6.07, 24.43], [0.6, -4.41, 24.45], [-1.58, -2.73, 24.42], [-6.66, -5.99, 24.42], [-4.45, -4.41, 24.42], [-4.16, -7.09, 24.39], [-2.49, -1.45, 25.48], [0.02, -2.91, 25.56], [-5.11, -5.85, 25.52], [-2.58, -7.35, 25.47], [-1.02, -1.7, 26.62], [-0.65, -4.43, 26.58], [-3.51, -2.64, 26.61], [-3.53, -6.06, 26.54], [-5.59, -4.4, 26.63], [-6.0, -7.11, 26.56], [-2.63, -4.4, 27.85], [-10.08, -0.02, 7.02], [-4.07, -1.63, 8.23], [-1.89, -0.03, 8.25], [1.0, -7.05, 8.18], [-9.12, -1.75, 8.17], [-7.13, -0.03, 8.14], [-6.67, -2.68, 8.22], [-0.01, -5.89, 9.27], [2.51, -7.33, 9.33], [-7.58, -1.42, 9.31], [-5.03, -2.91, 9.26], [1.56, -6.03, 10.39], [-3.13, -0.05, 10.39], [-0.92, -7.15, 10.37], [-6.03, -1.64, 10.35], [-3.17, -8.77, 10.36], [-8.54, -2.69, 10.37], [-5.07, -8.77, 12.01], [-5.07, -0.01, 12.01], [-4.09, -1.66, 13.63], [-1.93, -0.01, 13.63], [0.95, -7.1, 13.63], [-9.16, -1.66, 13.63], [-7.0, -0.01, 13.63], [-6.65, -2.71, 13.63], [0.0, -5.85, 14.7], [2.53, -7.31, 14.7], [-7.6, -1.46, 14.7], [-5.07, -2.93, 14.7], [1.56, -6.05, 15.78], [-3.14, -0.01, 15.78], [-0.95, -7.1, 15.78], [-6.04, -1.66, 15.78], [-8.21, -0.01, 15.78], [-8.55, -2.71, 15.78], [0.0, 0.0, 17.4], [-5.07, 0.0, 17.4], [-4.09, -1.66, 19.03], [-1.93, -0.01, 19.03], [0.95, -7.1, 19.03], [-9.16, -1.66, 19.03], [-7.0, -0.01, 19.03], [-6.65, -2.71, 19.03], [0.0, -5.85, 20.1], [2.53, -7.31, 20.1], [-7.6, -1.46, 20.1], [-5.07, -2.93, 20.1], [1.56, -6.05, 21.18], [-3.14, -0.01, 21.18], [-0.95, -7.1, 21.18], [-6.04, -1.66, 21.18], [-8.21, -0.01, 21.18], [-8.55, -2.71, 21.18], [-0.01, -0.02, 22.82], [-5.06, -0.0, 22.82], [-4.08, -1.67, 24.43], [3.13, -8.77, 24.41], [0.93, -7.11, 24.43], [-9.17, -1.65, 24.42], [-6.99, -0.04, 24.4], [-6.67, -2.71, 24.43], [0.0, -5.85, 25.51], [2.54, -7.29, 25.53], [-7.64, -1.48, 25.54], [-5.09, -2.94, 25.5], [1.47, -6.14, 26.65], [-3.13, -0.04, 26.56], [-1.02, -7.04, 26.61], [-6.03, -1.63, 26.56], [-8.17, -0.02, 26.59], [-8.52, -2.74, 26.58], [0.03, -8.7, 27.84], [-4.75, -7.5, 53.46], [0.32, -0.68, 51.82], [-4.75, -7.51, 50.19], [0.33, -0.69, 46.85], [-4.74, -7.52, 45.21], [0.33, -0.69, 43.57], [-4.74, -7.51, 40.36], [0.33, -0.69, 38.72], [-4.74, -7.51, 37.08], [0.37, -0.65, 33.77], [-4.7, -7.49, 32.11], [0.37, -0.66, 30.47], [-1.37, -1.65, 53.46], [-1.37, -3.61, 51.82], [-1.37, -1.65, 50.19], [-1.36, -3.62, 46.85], [-1.36, -1.67, 45.21], [-1.36, -3.62, 43.57], [-1.36, -1.66, 40.36], [-1.36, -3.61, 38.72], [-1.36, -1.66, 37.08], [-1.3, -3.58, 33.75], [-1.3, -1.61, 32.13], [-1.28, -3.57, 30.53], [-3.06, -4.58, 53.46], [-3.06, -6.53, 51.82], [-3.06, -4.58, 50.19], [-3.05, -6.54, 46.85], [-3.05, -4.59, 45.21], [-3.05, -6.54, 43.57], [-3.05, -4.59, 40.36], [-3.05, -6.54, 38.72], [-3.05, -4.59, 37.08], [-3.01, -6.51, 33.75], [-3.0, -4.56, 32.13], [-3.0, -6.52, 30.49], [2.01, -7.5, 53.46], [-3.06, -0.68, 51.82], [2.01, -7.51, 50.19], [-3.05, -0.69, 46.85], [2.02, -7.52, 45.21], [-3.05, -0.69, 43.57], [2.02, -7.51, 40.36], [-3.05, -0.69, 38.72], [2.02, -7.51, 37.08], [-3.0, -0.65, 33.76], [2.08, -7.48, 32.12], [-2.99, -0.66, 30.49], [-4.75, -1.65, 53.46], [-4.75, -3.61, 51.82], [-4.75, -1.65, 50.19], [-4.74, -3.62, 46.85], [-4.74, -1.67, 45.21], [-4.74, -3.62, 43.57], [-4.74, -1.66, 40.36], [-4.74, -3.61, 38.72], [-4.74, -1.66, 37.08], [-4.69, -3.59, 33.75], [-4.68, -1.64, 32.13], [-4.69, -3.58, 30.48], [-6.44, -4.58, 53.46], [3.7, -6.53, 51.82], [-6.43, -4.58, 50.19], [3.71, -6.54, 46.85], [-6.43, -4.59, 45.21], [3.71, -6.54, 43.57], [-6.43, -4.59, 40.36], [3.71, -6.54, 38.72], [-6.43, -4.59, 37.08], [-6.38, -6.51, 33.75], [-6.39, -4.57, 32.11], [3.75, -6.51, 30.46], [-1.37, -7.5, 53.46], [-6.44, -0.68, 51.82], [-1.37, -7.51, 50.19], [-6.43, -0.69, 46.85], [-1.36, -7.52, 45.21], [-6.43, -0.69, 43.57], [-1.36, -7.51, 40.36], [-6.43, -0.69, 38.72], [-1.36, -7.51, 37.08], [-6.39, -0.67, 33.75], [-1.31, -7.48, 32.13], [-6.4, -0.68, 30.53], [-8.12, -1.65, 53.46], [2.01, -3.61, 51.82], [-8.12, -1.65, 50.19], [2.02, -3.62, 46.85], [-8.12, -1.67, 45.21], [2.02, -3.62, 43.57], [-8.12, -1.66, 40.36], [2.02, -3.61, 38.72], [-8.12, -1.66, 37.08], [2.07, -3.59, 33.76], [-8.1, -1.65, 32.13], [2.07, -3.59, 30.47], [0.32, -4.58, 53.46], [0.32, -6.53, 51.82], [0.32, -4.58, 50.19], [0.33, -6.54, 46.85], [0.33, -4.59, 45.21], [0.33, -6.54, 43.57], [0.33, -4.59, 40.36], [0.33, -6.54, 38.72], [0.33, -4.59, 37.08], [0.39, -6.51, 33.76], [0.41, -4.56, 32.13], [0.39, -6.51, 30.48]], "relaxed_positions_A": [[-7.54, -4.41, 7.02], [-1.53, -6.02, 8.23], [0.65, -4.41, 8.25], [-1.53, -2.66, 8.18], [-6.58, -6.14, 8.17], [-4.59, -4.42, 8.14], [-4.14, -7.07, 8.22], [-2.54, -1.5, 9.27], [-0.03, -2.95, 9.33], [-5.05, -5.81, 9.31], [-2.5, -7.29, 9.26], [-0.98, -1.65, 10.39], [-0.6, -4.44, 10.39], [-3.45, -2.76, 10.37], [-3.5, -6.03, 10.35], [-5.7, -4.38, 10.36], [-6.01, -7.08, 10.37], [-7.6, -4.38, 12.01], [-2.53, -4.4, 12.01], [-1.56, -6.05, 13.63], [0.6, -4.4, 13.63], [-1.58, -2.71, 13.63], [-6.63, -6.05, 13.63], [-4.46, -4.4, 13.63], [-4.11, -7.1, 13.63], [-2.53, -1.46, 14.7], [0.0, -2.93, 14.7], [-5.07, -5.85, 14.7], [-2.53, -7.31, 14.7], [-0.98, -1.66, 15.78], [-0.6, -4.4, 15.78], [-3.49, -2.71, 15.78], [-3.51, -6.05, 15.78], [-5.67, -4.4, 15.78], [-6.02, -7.1, 15.78], [2.53, -4.39, 17.4], [-2.53, -4.39, 17.4], [-1.56, -6.05, 19.03], [0.6, -4.4, 19.03], [-1.58, -2.71, 19.03], [-6.63, -6.05, 19.03], [-4.46, -4.4, 19.03], [-4.11, -7.1, 19.03], [-2.53, -1.46, 20.1], [0.0, -2.93, 20.1], [-5.07, -5.85, 20.1], [-2.53, -7.31, 20.1], [-0.98, -1.66, 21.18], [-0.6, -4.4, 21.18], [-3.49, -2.71, 21.18], [-3.51, -6.05, 21.18], [-5.67, -4.4, 21.18], [-6.02, -7.1, 21.18], [2.51, -4.37, 22.8], [-2.53, -4.39, 22.8], [-1.56, -6.06, 24.45], [0.61, -4.41, 24.47], [-1.58, -2.74, 24.46], [-6.66, -5.99, 24.45], [-4.45, -4.41, 24.44], [-4.16, -7.09, 24.41], [-2.48, -1.46, 25.49], [0.03, -2.91, 25.57], [-5.12, -5.85, 25.54], [-2.58, -7.35, 25.47], [-1.03, -1.74, 26.65], [-0.6, -4.43, 26.61], [-3.54, -2.61, 26.64], [-3.55, -6.09, 26.56], [-5.57, -4.39, 26.65], [-6.01, -7.09, 26.59], [-2.61, -4.38, 27.75], [-10.08, -0.02, 7.02], [-4.07, -1.63, 8.23], [-1.89, -0.03, 8.25], [1.0, -7.05, 8.18], [-9.12, -1.75, 8.17], [-7.13, -0.03, 8.14], [-6.67, -2.68, 8.22], [-0.01, -5.89, 9.27], [2.51, -7.33, 9.33], [-7.58, -1.42, 9.31], [-5.03, -2.91, 9.26], [1.56, -6.03, 10.39], [-3.13, -0.05, 10.39], [-0.92, -7.15, 10.37], [-6.03, -1.64, 10.35], [-3.17, -8.77, 10.36], [-8.54, -2.69, 10.37], [-5.07, -8.77, 12.01], [-5.07, -0.01, 12.01], [-4.09, -1.66, 13.63], [-1.93, -0.01, 13.63], [0.95, -7.1, 13.63], [-9.16, -1.66, 13.63], [-7.0, -0.01, 13.63], [-6.65, -2.71, 13.63], [0.0, -5.85, 14.7], [2.53, -7.31, 14.7], [-7.6, -1.46, 14.7], [-5.07, -2.93, 14.7], [1.56, -6.05, 15.78], [-3.14, -0.01, 15.78], [-0.95, -7.1, 15.78], [-6.04, -1.66, 15.78], [-8.21, -0.01, 15.78], [-8.55, -2.71, 15.78], [0.0, 0.0, 17.4], [-5.07, 0.0, 17.4], [-4.09, -1.66, 19.03], [-1.93, -0.01, 19.03], [0.95, -7.1, 19.03], [-9.16, -1.66, 19.03], [-7.0, -0.01, 19.03], [-6.65, -2.71, 19.03], [0.0, -5.85, 20.1], [2.53, -7.31, 20.1], [-7.6, -1.46, 20.1], [-5.07, -2.93, 20.1], [1.56, -6.05, 21.18], [-3.14, -0.01, 21.18], [-0.95, -7.1, 21.18], [-6.04, -1.66, 21.18], [-8.21, -0.01, 21.18], [-8.55, -2.71, 21.18], [-0.01, -0.01, 22.8], [-5.06, -0.0, 22.8], [-4.08, -1.67, 24.45], [3.14, -8.78, 24.44], [0.94, -7.13, 24.47], [-9.17, -1.64, 24.45], [-6.98, -0.04, 24.43], [-6.67, -2.71, 24.45], [0.01, -5.85, 25.52], [2.55, -7.29, 25.55], [-7.64, -1.47, 25.56], [-5.09, -2.94, 25.5], [1.46, -6.18, 26.68], [-3.08, -0.04, 26.59], [-1.05, -7.0, 26.64], [-6.04, -1.65, 26.58], [-8.15, -0.01, 26.62], [-8.53, -2.72, 26.61], [0.03, -8.69, 27.74], [-4.68, -7.48, 53.31], [0.38, -0.65, 51.67], [-4.68, -7.48, 50.04], [0.39, -0.66, 46.7], [-4.68, -7.49, 45.06], [0.39, -0.66, 43.42], [-4.68, -7.49, 40.21], [0.39, -0.66, 38.57], [-4.68, -7.49, 36.92], [0.38, -0.65, 33.7], [-4.69, -7.49, 32.04], [0.38, -0.66, 30.39], [-1.3, -1.63, 53.31], [-1.3, -3.58, 51.67], [-1.3, -1.63, 50.04], [-1.3, -3.59, 46.7], [-1.3, -1.64, 45.06], [-1.3, -3.59, 43.42], [-1.3, -1.63, 40.21], [-1.3, -3.58, 38.57], [-1.3, -1.63, 36.92], [-1.29, -3.58, 33.69], [-1.29, -1.61, 32.06], [-1.27, -3.56, 30.46], [-2.99, -4.55, 53.31], [-2.99, -6.5, 51.67], [-2.99, -4.55, 50.04], [-2.99, -6.51, 46.7], [-2.99, -4.56, 45.06], [-2.99, -6.51, 43.42], [-2.99, -4.56, 40.21], [-2.99, -6.51, 38.57], [-2.99, -4.56, 36.92], [-3.0, -6.51, 33.69], [-2.99, -4.56, 32.06], [-2.99, -6.52, 30.41], [2.07, -7.48, 53.31], [-2.99, -0.65, 51.67], [2.07, -7.48, 50.04], [-2.99, -0.66, 46.7], [2.08, -7.49, 45.06], [-2.99, -0.66, 43.42], [2.08, -7.49, 40.21], [-2.99, -0.66, 38.57], [2.08, -7.49, 36.92], [-2.99, -0.65, 33.7], [2.08, -7.48, 32.04], [-2.98, -0.66, 30.41], [-4.68, -1.63, 53.31], [-4.68, -3.58, 51.67], [-4.68, -1.63, 50.04], [-4.68, -3.59, 46.7], [-4.68, -1.64, 45.06], [-4.68, -3.59, 43.42], [-4.68, -1.63, 40.21], [-4.68, -3.58, 38.57], [-4.68, -1.63, 36.92], [-4.68, -3.59, 33.69], [-4.67, -1.64, 32.06], [-4.69, -3.58, 30.41], [-6.37, -4.55, 53.31], [3.76, -6.5, 51.67], [-6.37, -4.55, 50.04], [3.77, -6.51, 46.7], [-6.37, -4.56, 45.06], [3.77, -6.51, 43.42], [-6.37, -4.56, 40.21], [3.77, -6.51, 38.57], [-6.37, -4.56, 36.92], [-6.37, -6.51, 33.68], [-6.38, -4.56, 32.04], [3.76, -6.51, 30.38], [-1.3, -7.48, 53.31], [-6.37, -0.65, 51.67], [-1.3, -7.48, 50.04], [-6.36, -0.66, 46.7], [-1.3, -7.49, 45.06], [-6.37, -0.66, 43.42], [-1.3, -7.49, 40.21], [-6.37, -0.66, 38.57], [-1.3, -7.49, 36.92], [-6.38, -0.67, 33.69], [-1.3, -7.48, 32.06], [-6.4, -0.68, 30.46], [-8.06, -1.63, 53.31], [2.07, -3.58, 51.67], [-8.06, -1.63, 50.04], [2.08, -3.59, 46.7], [-8.06, -1.64, 45.06], [2.08, -3.59, 43.42], [-8.06, -1.63, 40.21], [2.08, -3.58, 38.57], [-8.05, -1.63, 36.92], [2.08, -3.59, 33.7], [-8.09, -1.65, 32.06], [2.08, -3.59, 30.39], [0.38, -4.55, 53.31], [0.38, -6.5, 51.67], [0.38, -4.55, 50.04], [0.39, -6.51, 46.7], [0.39, -4.56, 45.06], [0.39, -6.51, 43.42], [0.39, -4.56, 40.21], [0.39, -6.51, 38.57], [0.39, -4.56, 36.92], [0.4, -6.51, 33.7], [0.41, -4.56, 32.06], [0.39, -6.5, 30.41]], "largest_force_eV_per_A": 0.061}, "notes_on_the_results": {"warnings": ["SrGeTeO₆'s bare levels, and so the dipole, are those of its partly filled plane, and may be far from a real surface's. So may the line-up, where the crystals hardly bond."]}, "run_times": ["structure search with the learned potential PET-MAD and D3 (252 atoms): 614 s on 16 vCPUs (AMD EPYC).", "r²SCAN+rVV10 potentials and edges of a bulk crystal in our DFT code, 2 runs (6 to 9 atoms): 5 to 6 s each on 16 vCPUs (AMD EPYC).", "HSE06 band edges of a bulk crystal in our DFT code, 2 runs (6 to 9 atoms): 10 to 15 s each on 16 vCPUs (AMD EPYC).", "r²SCAN+rVV10 relaxation of a slab in our DFT code, 3 runs (108 to 252 atoms): 52 to 1,418 s each on 16 vCPUs (AMD EPYC).", "r²SCAN+rVV10 single point of a slab in our DFT code (252 atoms): 799 s on 60 vCPUs (AMD EPYC).", "r²SCAN+rVV10 single point of a slab in our DFT code, 2 runs (108 to 144 atoms): 236 to 345 s each on 16 vCPUs (Intel Xeon)."]}